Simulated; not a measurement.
{"material": "P4/mbm Mo₃B₂(100) on Pmn2₁ AgCu₂PS₄(110)", "family": "metals on semiconductors and insulators", "design": {"substrate": "AgCu2PS4", "film": "Mo3B2", "fit": 1}, "method": "One abrupt interface between two stoichiometric slabs in vacuum, at 0 K, with the film strained to the substrate. Indices are on the axes of each space group's standard setting. Each crystal was relaxed beforehand in r²SCAN+rVV10 in VASP. The learned potential PET-MAD ranked its faces and endings, and with D3 chose the arrangement, and but for magnetic metals and some other magnets set the film's thinning and inner displacements and each slab's far face, which DFT holds as they are. r²SCAN+rVV10 in our DFT code (PAW, 480 eV, dipole correction) relaxed up to 6 Å on each side of the interface, and the same atoms of each slab alone, for up to three pairs of endings. The values are those of the pair with the highest work of separation less the cost of its two cuts, which is the potential's less what the bare slabs gain in DFT. Band edges are those of the unstrained bulk crystals in HSE06, plus any spin–orbit shift from r²SCAN in VASP, lined up by the atoms' potentials in each slab's middle, and followed to the interface along any field there.", "check_against_measurements": {"summary": "The barriers were compared with published measurements on 249 pairs, whatever face was measured and with a pair's two barriers related by its measured gap, and were 0.45 eV off for electrons and 0.53 for holes (root mean square), with the largest misses on wide gaps. Their differences between two substrates under one metal beat predicting none, though for electrons only narrowly without the gaps of over 5 eV, but those between two metals on one substrate didn't: they were 0.44 eV off against 0.38, though 70% of those measured at 0.2 eV or more had the right sign. The works were compared with those of 62 pairs, mostly from liquid drops on ceramics or glass and then raised by 28% (the median by which the solid metals' calculated surface energies exceed their liquids' measured surface tensions), and were 0.76 J/m² too high on average, most of all on nitrides, SiC and diamond, and their differences were worse than predicting none (1.04 against 0.54 J/m²). The dipole is unchecked. Where two metals' barriers were calculated to differ by 0.65 eV or more, the measured difference was typically a third of that, so a ranking of metals is the calculation's, and may not hold in real contacts. The 25 electron barriers that were calculated at 0.6 eV or less, with 1.5 eV or more for holes, were 0.5 eV too low on average. About a fifth of the library was added after this comparison: most of its magnets, ordered alloys and semimetals, every crystal of over 24 atoms, and those with Pr, Nd or a noble gas. Eleven electron barriers with those metals, seven of them Cr's, were then 0.77 eV off, or 0.43 without Cr on BN, which was 2.2 eV too low. Three more were stopped unfinished.", "properties": {"electron barrier": {"bar": "missed, with an error in a change of substrate of 0.63 eV, against a bar of 0.40 and 1.31 for predicting no change", "least_change_taken_as_resolved": "0.65 eV"}, "hole barrier": {"bar": "missed, with an error in a change of substrate of 0.80 eV, against a bar of 0.40 and 1.71 for predicting no change", "least_change_taken_as_resolved": "0.8 eV"}}, "failed": {"a barrier's change between two metals on one substrate": "an error of 0.44 eV, against a bar of 0.40 and 0.38 for predicting no change", "work of separation": "an error in a change of 1.04 J/m², against a bar of 0.45 and 0.54 for predicting no change"}}, "known_limit": "Against measurements of liquid metals on crystals with a gap, this method's works of separation did worse than predicting no change. They are those of ideal, clean faces, and can be many times the measured ones, above all on diamond, SiC and nitrides.", "warnings": ["Nothing tests how far the two crystals would react in time, or whether this interface could be grown. Other faces, endings or oxygen contents can give very different values."], "caution": "Some of these results are doubtful; see the notes after them.", "substrate": {"formula": "AgCu2PS4", "space_group": "Pmn2_1", "lattice_lengths_A": [7.581, 6.244, 6.148], "face": "(110)", "cells_in_the_ending": 1, "outer_planes_before_relaxing": "AgS, CuS at 0.4 Å, CuS at 1.2 Å, PS at 1.7 Å", "on_the_relaxed_bare_face": "each element's outermost atom lies at a depth of 0.0 Å for S, 0.5 Å for Ag, 1.0 Å for Cu and 1.6 Å for P", "hse06_gap_eV": 2.49, "r2scan_rvv10_gap_without_spin_orbit_coupling_eV": 1.58, "spin_orbit_coupling_included": true, "bare_ionisation_energy_eV": 5.73, "bare_electron_affinity_eV": 3.24}, "film": {"formula": "Mo3B2", "space_group": "P4/mbm", "lattice_lengths_A": [6.01, 6.01, 3.142], "face": "(100)", "cells_in_the_ending": 1, "outer_planes_before_relaxing": "Mo, B at 0.4 Å, Mo at 1.0 Å, B at 1.7 Å", "on_the_relaxed_bare_face": "each element's outermost atom lies at a depth of 0.0 Å for Mo and 0.3 Å for B", "note": "The lattice lengths are the unstrained crystal's, and the bare levels the strained film's.", "bare_work_function_eV": 4.54}, "fit": "3 cells of Mo₃B₂(100) on 1 of AgCu₂PS₄(110), with [010] along [001], in 60.4 Å² and 124 atoms; the film is strained by +4.2% and +2.3% in the plane and −1.7% along its normal", "values": {"electron_barrier_eV": 1.9, "hole_barrier_eV": 0.6, "work_of_separation_J_per_m2": 2.46, "shortest_distance_across_A": 1.84, "interface_dipole_eV": -0.6}, "standard_errors": {"work_of_separation_J_per_m2": 0.11, "electron_barrier_eV": 0.26, "hole_barrier_eV": 0.26, "interface_dipole_eV": 0.26, "shortest_distance_across_A": 0.12}, "definitions": {"electron_barrier_eV": "The substrate's conduction edge less the Fermi level.", "hole_barrier_eV": "The Fermi level less the substrate's valence edge.", "work_of_separation_J_per_m2": "The energy to part the interface into two relaxed slabs, with the film still strained.", "shortest_distance_across_A": "The shortest distance between an atom of the substrate and one of the film.", "interface_dipole_eV": "How far joining raises the film's levels against the substrate's, from where a common vacuum level puts them.", "standard_errors": "Rough allowances for tied endings, a field in a slab, charge in r²SCAN's bands or a semimetal's gap on the k-mesh. They aren't statistical, and leave out the method's own error."}, "search": ["the learned potential PET-MAD, with D3's dispersion, relaxed 48 placings of 3 pairs of endings, and has a work of separation of 2.63 J/m² for this one", "AgCu₂PS₄ ends, before relaxing and in one cell of its face, in AgS, CuS at 0.4 Å, CuS at 1.2 Å, PS at 1.7 Å", "Mo₃B₂ ends, before relaxing and in one cell of its face, in Mo, B at 0.4 Å, Mo at 1.0 Å, B at 1.7 Å"], "other_endings": ["in the same DFT with Mo₃B₂ ending in Mo, B at 0.7 Å, Mo at 1.0 Å, Mo at 2.0 Å, which ranks 0.06 J/m² behind: electron barrier 1.56 eV, hole barrier 0.94 eV, dipole −0.94 eV and work of separation 2.67 J/m², with a bare work function of 3.85 eV for Mo₃B₂ and B–Cu nearest across (its joined cell's furthest atom, of Ag, moved 2.67 Å; less sure, for a rearranged joined cell and the start of a reaction or of mixing)", "in the same DFT with Mo₃B₂ ending in B, Mo at 0.4 Å, Mo at 1.3 Å, B at 1.7 Å, which ranks 0.97 J/m² behind: electron barrier 1.21 eV, hole barrier 1.28 eV, dipole +0.17 eV and work of separation 1.76 J/m², with a bare work function of 4.62 eV for Mo₃B₂ and B–S nearest across (its joined cell's furthest atom, of Cu, moved 1.40 Å; less sure, for a rearranged joined cell and the start of a reaction or of mixing)", "another pair of endings ties with the first, in this ranking or in the potential's alone, so its values could have come first"], "bonding": "shortest distance across 1.84 Å (B–S, the film's atom first); contacts within 1.17 times their covalent radii and 0.7 Å of both atoms' shortest: B–S 1.7 per nm² at 1.84 Å, B–Cu 1.7 per nm² at 2.04 Å, B–Ag 1.7 per nm² at 2.23 Å, Mo–S 11.6 per nm² at 2.36–2.53 Å, Mo–Cu 5.0 per nm² at 2.66–2.79 Å, Mo–P 1.7 per nm² at 2.79 Å", "structure": {"cell_A": [[6.148, 0.0, 0.0], [0.0, 9.822, 0.0], [0.0, 0.0, 43.2]], "symbols": "Ag S Cu S Cu S P S S P S Cu S Cu S Ag Ag S Cu S Cu S P S S P S Cu S Cu S Ag Ag S Cu S Cu S P S S P S Cu S Cu S Ag Ag S Cu S Cu S P S S P S Cu S Cu S Ag Mo B Mo B Mo Mo B Mo B Mo Mo B Mo B Mo Mo B Mo B Mo Mo B Mo B Mo Mo B Mo B Mo Mo B Mo B Mo Mo B Mo B Mo Mo B Mo B Mo Mo B Mo B Mo Mo B Mo B Mo Mo B Mo B Mo", "substrate_atoms": 64, "positions_from_the_learned_potential_A": [[0.35, 7.02, 7.14], [2.65, 6.42, 6.58], [3.12, 8.34, 7.6], [5.19, 9.1, 7.11], [0.28, 3.31, 8.54], [2.35, 3.35, 7.78], [3.1, 5.21, 8.18], [5.19, 5.13, 8.24], [1.94, 0.06, 8.62], [6.03, 9.67, 8.88], [5.21, 1.68, 9.34], [2.92, 1.93, 9.46], [2.34, 5.95, 10.0], [0.05, 6.17, 10.01], [5.6, 8.35, 10.43], [3.07, 8.39, 10.45], [0.03, 2.7, 11.47], [2.51, 2.64, 11.54], [3.1, 4.79, 11.83], [5.36, 5.07, 11.87], [0.03, 9.17, 12.47], [2.29, 9.27, 12.73], [3.05, 1.34, 13.07], [5.11, 1.21, 13.23], [2.03, 5.89, 13.51], [6.12, 5.76, 13.67], [5.36, 7.65, 14.0], [3.1, 7.75, 14.27], [2.29, 2.03, 14.86], [0.03, 2.31, 14.91], [5.58, 4.49, 15.21], [3.09, 4.42, 15.29], [0.01, 8.53, 16.27], [2.51, 8.46, 16.34], [3.1, 0.82, 16.65], [5.36, 1.1, 16.69], [0.03, 5.2, 17.29], [2.29, 5.3, 17.55], [3.05, 7.19, 17.89], [5.11, 7.06, 18.05], [2.03, 1.92, 18.33], [6.12, 1.79, 18.49], [5.36, 3.68, 18.82], [3.1, 3.78, 19.09], [2.29, 7.89, 19.68], [0.02, 8.06, 19.76], [5.57, 0.44, 19.96], [3.05, 0.48, 20.23], [0.2, 5.11, 21.74], [2.57, 4.65, 21.14], [3.18, 6.81, 21.51], [5.38, 7.34, 21.76], [6.14, 0.9, 22.19], [2.22, 1.47, 22.44], [3.19, 3.3, 22.65], [5.19, 2.96, 22.17], [2.16, 8.15, 23.06], [0.15, 8.69, 23.22], [4.43, 0.38, 24.72], [2.08, 0.27, 24.55], [0.91, 3.54, 24.75], [4.57, 3.6, 24.38], [4.48, 6.52, 24.72], [1.82, 6.18, 24.52], [2.66, 5.12, 36.62], [4.17, 3.49, 36.32], [0.53, 3.48, 35.88], [2.89, 3.48, 35.08], [4.73, 5.12, 34.78], [1.58, 5.12, 33.93], [6.02, 3.48, 33.56], [3.63, 3.48, 32.85], [1.23, 3.48, 32.22], [5.63, 5.12, 31.86], [2.56, 5.12, 30.98], [4.31, 3.48, 30.57], [0.56, 3.48, 29.97], [2.96, 3.48, 29.27], [4.65, 5.13, 28.86], [1.66, 5.13, 28.11], [6.03, 3.47, 27.73], [3.64, 3.47, 26.97], [1.27, 3.48, 26.55], [5.76, 5.12, 26.17], [2.66, 8.39, 36.62], [4.17, 6.76, 36.32], [0.53, 6.76, 35.88], [2.89, 6.76, 35.08], [4.73, 8.4, 34.78], [1.58, 8.39, 33.93], [6.02, 6.76, 33.56], [3.63, 6.76, 32.85], [1.23, 6.76, 32.22], [5.63, 8.39, 31.86], [2.56, 8.4, 30.96], [4.31, 6.76, 30.58], [0.54, 6.77, 29.95], [2.95, 6.76, 29.27], [4.62, 8.4, 28.84], [1.6, 8.39, 28.02], [5.98, 6.8, 27.68], [3.6, 6.76, 26.91], [1.21, 6.74, 26.54], [5.74, 8.42, 25.86], [2.66, 1.85, 36.62], [4.17, 0.21, 36.32], [0.53, 0.21, 35.88], [2.89, 0.21, 35.08], [4.73, 1.85, 34.78], [1.58, 1.84, 33.93], [6.02, 0.21, 33.56], [3.63, 0.21, 32.85], [1.23, 0.21, 32.22], [5.63, 1.85, 31.86], [2.56, 1.84, 30.97], [4.31, 0.21, 30.57], [0.54, 0.2, 29.94], [2.95, 0.21, 29.26], [4.65, 1.84, 28.85], [1.65, 1.82, 28.08], [6.0, 0.18, 27.64], [3.6, 0.2, 26.9], [1.25, 0.22, 26.43], [5.75, 1.85, 26.12]], "relaxed_positions_A": [[0.35, 7.02, 7.14], [2.65, 6.42, 6.58], [3.12, 8.34, 7.6], [5.19, 9.1, 7.11], [0.28, 3.31, 8.54], [2.35, 3.35, 7.78], [3.1, 5.21, 8.18], [5.19, 5.13, 8.24], [1.94, 0.06, 8.62], [6.03, 9.67, 8.88], [5.21, 1.68, 9.34], [2.92, 1.93, 9.46], [2.34, 5.95, 10.0], [0.05, 6.17, 10.01], [5.6, 8.35, 10.43], [3.07, 8.39, 10.45], [0.03, 2.7, 11.47], [2.51, 2.64, 11.54], [3.1, 4.79, 11.83], [5.36, 5.07, 11.87], [0.03, 9.17, 12.47], [2.29, 9.27, 12.73], [3.05, 1.34, 13.07], [5.11, 1.21, 13.23], [2.03, 5.89, 13.51], [6.12, 5.76, 13.67], [5.36, 7.65, 14.0], [3.1, 7.75, 14.27], [2.29, 2.03, 14.86], [0.03, 2.31, 14.91], [5.58, 4.49, 15.21], [3.09, 4.42, 15.29], [0.01, 8.53, 16.27], [2.51, 8.46, 16.34], [3.1, 0.82, 16.65], [5.36, 1.1, 16.69], [0.03, 5.2, 17.29], [2.29, 5.3, 17.55], [3.05, 7.19, 17.89], [5.11, 7.06, 18.05], [2.03, 1.92, 18.33], [6.12, 1.79, 18.49], [5.36, 3.68, 18.82], [3.1, 3.78, 19.09], [2.29, 7.89, 19.68], [0.03, 8.03, 19.75], [5.58, 0.42, 19.96], [3.07, 0.48, 20.18], [0.26, 5.1, 21.75], [2.62, 4.65, 21.14], [3.2, 6.84, 21.5], [5.41, 7.31, 21.76], [6.22, 0.89, 22.11], [2.29, 1.44, 22.42], [3.23, 3.29, 22.62], [5.26, 2.94, 22.21], [2.19, 8.13, 23.09], [0.18, 8.69, 23.18], [4.43, 0.39, 24.74], [2.05, 0.28, 24.6], [0.93, 3.53, 24.75], [4.61, 3.54, 24.38], [4.47, 6.57, 24.75], [1.76, 6.11, 24.49], [2.66, 5.12, 36.65], [4.17, 3.48, 36.34], [0.53, 3.48, 35.91], [2.89, 3.48, 35.11], [4.72, 5.12, 34.8], [1.57, 5.12, 33.96], [6.02, 3.48, 33.58], [3.62, 3.48, 32.88], [1.22, 3.48, 32.24], [5.63, 5.12, 31.89], [2.55, 5.12, 31.02], [4.33, 3.48, 30.61], [0.56, 3.47, 29.99], [2.96, 3.48, 29.31], [4.65, 5.13, 28.9], [1.68, 5.13, 28.13], [6.02, 3.47, 27.77], [3.62, 3.48, 26.99], [1.27, 3.48, 26.56], [5.74, 5.11, 26.2], [2.66, 8.39, 36.65], [4.17, 6.76, 36.34], [0.53, 6.75, 35.91], [2.89, 6.75, 35.11], [4.72, 8.39, 34.8], [1.57, 8.39, 33.96], [6.02, 6.75, 33.58], [3.62, 6.75, 32.88], [1.22, 6.75, 32.24], [5.63, 8.39, 31.89], [2.54, 8.39, 31.01], [4.32, 6.76, 30.6], [0.54, 6.77, 29.98], [2.95, 6.76, 29.31], [4.61, 8.39, 28.86], [1.57, 8.39, 28.05], [5.97, 6.8, 27.69], [3.6, 6.73, 26.95], [1.21, 6.75, 26.55], [5.7, 8.42, 25.89], [2.66, 1.84, 36.65], [4.17, 0.21, 36.34], [0.53, 0.21, 35.91], [2.89, 0.21, 35.11], [4.72, 1.85, 34.8], [1.57, 1.84, 33.96], [6.02, 0.21, 33.58], [3.62, 0.21, 32.88], [1.22, 0.21, 32.24], [5.63, 1.84, 31.89], [2.55, 1.84, 31.02], [4.32, 0.2, 30.6], [0.54, 0.2, 29.97], [2.94, 0.2, 29.3], [4.65, 1.83, 28.89], [1.67, 1.83, 28.12], [5.99, 0.18, 27.67], [3.59, 0.21, 26.94], [1.24, 0.23, 26.47], [5.73, 1.85, 26.17]], "largest_force_eV_per_A": 0.031}, "notes_on_the_results": {"warnings": ["The Fermi level has reached r²SCAN's own valence band, whose carriers hold it back, so the barriers are less sure. The edges are read just behind the relaxed atoms.", "The joined cell has rearranged, moving an atom of Cu in AgCu₂PS₄ by 1.7 Å, and another search could end elsewhere.", "The crystals have begun to react or mix, and the values include that. These atoms have lost at least half of their shortest bonds to their own crystal, and are bonded to the other: 1 P of AgCu₂PS₄ (from S to Mo), 2 S of AgCu₂PS₄ (from P to Mo) and 1 S of AgCu₂PS₄ (from P to B)."]}, "run_times": ["structure search with the learned potential PET-MAD and D3 (124 atoms): 318 s on 16 vCPUs (AMD EPYC).", "r²SCAN+rVV10 potentials and edges of a bulk crystal in our DFT code (16 atoms): 9 s on 16 vCPUs (AMD EPYC).", "HSE06 band edges of a bulk crystal in our DFT code (16 atoms): 15 s on 16 vCPUs (AMD EPYC).", "r²SCAN+rVV10 relaxation of a slab in our DFT code, 7 runs (60 to 124 atoms): 68 to 603 s each on 16 vCPUs (Intel Xeon).", "r²SCAN+rVV10 single point of a slab in our DFT code, 7 runs (60 to 124 atoms): 118 to 696 s each on 16 vCPUs (Intel Xeon)."]}